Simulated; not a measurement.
{"material": "P4₂/mnm SnO₂(110) on Pnma SrY₂O₄(001)", "family": "junctions of semiconductors and insulators", "design": {"substrate": "SrY2O4", "film": "SnO2", "fit": 1}, "method": "One abrupt interface between two stoichiometric slabs in vacuum, at 0 K, with the film strained to the substrate. Indices are on the axes of each space group's standard setting. Each crystal was relaxed beforehand in r²SCAN+rVV10 in VASP. The learned potential PET-MAD ranked its faces and endings, and with D3 chose the arrangement, and but for magnetic metals and some other magnets set the film's thinning and inner displacements and each slab's far face, which DFT holds as they are. r²SCAN+rVV10 in our DFT code (PAW, 480 eV, dipole correction) relaxed up to 6 Å on each side of the interface, and the same atoms of each slab alone, for up to three pairs of endings. The values are those of the pair with the highest work of separation less the cost of its two cuts, which is the potential's less what the bare slabs gain in DFT. Band edges are those of the unstrained bulk crystals in HSE06, plus any spin–orbit shift from r²SCAN in VASP, lined up by the atoms' potentials in each slab's middle, and followed to the interface along any field there.", "check_against_measurements": {"summary": "The valence offsets were compared with published measurements on 103 pairs, whatever face was measured, and the conduction offsets on 40, many of them derived from measured gaps. They were 0.91 and 0.93 eV off (root mean square). Half of the valence offsets were within 0.38 eV, but 19 missed by over 1 eV, and the worst by 3.9 eV. Sorted afterwards, those with a face that is said to be made neutral by a partly filled plane, or with a warning of a field, did no better than predicting no change, and those with a gap of over 6 eV were about 1.2 eV off. The work and the dipole are unchecked. About a fifth of the library was added after this comparison: most of its magnets, ordered alloys and semimetals, every crystal of over 24 atoms, and those with Pr, Nd or a noble gas.", "properties": {"valence offset": {"bar": "missed, with a mean error in a change of 0.92 eV, against a bar of 0.35 and 1.76 for predicting no change", "least_change_taken_as_resolved": "0.95 eV"}, "conduction offset": {"bar": "missed, with a mean error in a change of 0.70 eV, against a bar of 0.35 and 1.42 for predicting no change", "least_change_taken_as_resolved": "0.95 eV"}}}, "warnings": ["Only those faces of SrY₂O₄ that have small cells were tried, so it may have one of lower energy.", "Nothing tests how far the two crystals would react in time, or whether this interface could be grown. Other faces, endings or oxygen contents can give very different values."], "caution": "Some of these results are doubtful; see the notes after them.", "substrate": {"formula": "SrY2O4", "space_group": "Pnma", "lattice_lengths_A": [10.03, 3.404, 11.889], "face": "(001)", "cells_in_the_ending": 1, "outer_planes_before_relaxing": "O, O at 0.5 Å, Sr at 0.8 Å, Y₂ at 1.3 Å", "on_the_relaxed_bare_face": "each element's outermost atom lies at a depth of 0.0 Å for O, 0.8 Å for Sr and 0.9 Å for Y", "hse06_gap_eV": 5.3, "r2scan_rvv10_gap_without_spin_orbit_coupling_eV": 4.25, "spin_orbit_coupling_included": true, "bare_ionisation_energy_eV": 6.36, "bare_electron_affinity_eV": 1.06}, "film": {"formula": "SnO2", "space_group": "P4_2/mnm", "lattice_lengths_A": [4.752, 4.752, 3.205], "face": "(110)", "cells_in_the_ending": 1, "outer_planes_before_relaxing": "O, Sn₂O₂ at 1.3 Å, O at 2.6 Å", "on_the_relaxed_bare_face": "each element's outermost atom lies at a depth of 0.0 Å for O and 1.1 Å for Sn", "note": "The lattice lengths are the unstrained crystal's, and the bare levels the strained film's.", "hse06_gap_eV": 2.85, "r2scan_rvv10_gap_without_spin_orbit_coupling_eV": 1.75, "spin_orbit_coupling_included": true, "bare_ionisation_energy_eV": 8.86, "bare_electron_affinity_eV": 6.01}, "fit": "3 cells of SnO₂(110) on 2 of SrY₂O₄(001), with [1-10] along [010], in 68.3 Å² and 220 atoms; the film is strained by +4.3% and +1.3% in the plane and −1.4% along its normal", "values": {"valence_offset_eV": -1.05, "conduction_offset_eV": -3.49, "work_of_separation_J_per_m2": 1.45, "shortest_distance_across_A": 1.98, "interface_dipole_eV": 1.46, "alignment": "staggered (type II), with the lower conduction edge in SnO₂ and the higher valence edge in SrY₂O₄"}, "standard_errors": {}, "definitions": {"valence_offset_eV": "The film's valence edge less the substrate's.", "conduction_offset_eV": "The film's conduction edge less the substrate's.", "work_of_separation_J_per_m2": "The energy to part the interface into two relaxed slabs, with the film still strained.", "shortest_distance_across_A": "The shortest distance between an atom of the substrate and one of the film.", "interface_dipole_eV": "How far joining raises the film's levels against the substrate's, from where a common vacuum level puts them."}, "search": ["the learned potential PET-MAD, with D3's dispersion, relaxed 32 placings, and has a work of separation of 1.53 J/m² for this one", "SrY₂O₄ ends, before relaxing and in one cell of its face, in O, O at 0.5 Å, Sr at 0.8 Å, Y₂ at 1.3 Å", "SnO₂ ends, before relaxing and in one cell of its face, in O, Sn₂O₂ at 1.3 Å, O at 2.6 Å"], "other_endings": [], "bonding": "shortest distance across 1.98 Å (Sn–O, the film's atom first); contacts within 1.17 times their covalent radii and 0.7 Å of both atoms' shortest: Sn–O 4.4 per nm² at 1.98–2.08 Å, O–Y 2.9 per nm² at 2.26–2.35 Å, O–Sr 5.9 per nm² at 2.38–2.86 Å", "structure": {"cell_A": [[6.808, 0.0, 0.0], [0.0, 10.03, 0.0], [0.0, 0.0, 56.0]], "symbols": "O O Sr Y Y O O O O Y Y Sr O O O O Sr Y Y O O O O Y Y Sr O O O O Sr Y Y O O O O Y Y Sr O O O O Sr Y Y O O O O Y Y Sr O O O O Sr Y Y O O O O Y Y Sr O O O O Sr Y Y O O O O Y Y Sr O O O O Sr Y Y O O O O Y Y Sr O O O O Sr Y Y O O O O Y Y Sr O O O Sn Sn O O O O Sn Sn O O O O Sn Sn O O O O Sn Sn O O O O Sn Sn O O O O Sn Sn O O O O Sn Sn O O O O Sn Sn O O O O Sn Sn O O O O Sn Sn O O O O Sn Sn O O O O Sn Sn O O O O Sn Sn O O O O Sn Sn O O O O Sn Sn O O O O Sn Sn O O O O Sn Sn O O O O Sn Sn O O O", "substrate_atoms": 112, "positions_from_the_learned_potential_A": [[0.85, 9.71, 6.68], [2.55, 2.81, 7.27], [0.85, 7.52, 7.44], [0.85, 3.99, 7.82], [2.55, 0.62, 7.61], [2.55, 5.67, 7.92], [2.55, 8.54, 8.94], [0.85, 1.19, 9.3], [0.85, 4.26, 9.97], [0.85, 9.24, 10.37], [2.55, 5.8, 10.36], [2.55, 2.4, 10.76], [0.85, 7.08, 11.17], [2.55, 9.88, 11.61], [2.55, 4.87, 12.41], [0.85, 2.12, 12.89], [2.55, 7.5, 13.2], [2.55, 0.78, 13.65], [0.85, 4.24, 13.67], [0.85, 9.28, 14.06], [0.85, 6.28, 14.75], [2.55, 3.75, 15.21], [2.55, 0.75, 15.9], [2.55, 5.79, 16.29], [0.85, 9.25, 16.31], [0.85, 2.53, 16.76], [2.55, 7.91, 17.07], [0.85, 5.16, 17.55], [0.85, 0.15, 18.35], [2.55, 2.89, 18.84], [0.85, 7.55, 19.14], [0.85, 4.24, 19.6], [2.55, 0.77, 19.61], [2.55, 5.77, 20.0], [2.55, 8.76, 20.69], [0.85, 1.27, 21.16], [0.85, 4.26, 21.85], [0.85, 9.26, 22.24], [2.55, 5.79, 22.25], [2.55, 2.48, 22.71], [0.85, 7.14, 23.01], [2.55, 9.88, 23.5], [2.56, 4.8, 24.2], [0.82, 2.09, 24.75], [2.55, 7.49, 25.05], [2.52, 0.76, 25.58], [0.89, 4.23, 25.52], [0.88, 9.27, 25.91], [1.0, 6.21, 26.65], [2.56, 3.71, 27.03], [2.46, 0.68, 27.94], [2.67, 5.88, 28.15], [0.72, 9.2, 28.1], [0.66, 2.58, 28.65], [2.16, 7.98, 29.27], [1.32, 4.8, 29.44], [4.26, 9.71, 6.68], [5.96, 2.81, 7.27], [4.25, 7.52, 7.44], [4.26, 3.99, 7.82], [5.96, 0.62, 7.61], [5.95, 5.67, 7.92], [5.96, 8.54, 8.94], [4.25, 1.19, 9.3], [4.25, 4.26, 9.97], [4.26, 9.24, 10.37], [5.96, 5.8, 10.36], [5.96, 2.4, 10.76], [4.25, 7.08, 11.17], [5.96, 9.88, 11.61], [5.96, 4.87, 12.41], [4.25, 2.12, 12.89], [5.96, 7.5, 13.2], [5.96, 0.78, 13.65], [4.25, 4.24, 13.67], [4.25, 9.28, 14.06], [4.25, 6.28, 14.75], [5.96, 3.75, 15.21], [5.96, 0.75, 15.9], [5.96, 5.79, 16.29], [4.25, 9.25, 16.31], [4.25, 2.53, 16.76], [5.96, 7.91, 17.07], [4.25, 5.16, 17.55], [4.25, 0.15, 18.35], [5.96, 2.89, 18.84], [4.25, 7.55, 19.14], [4.25, 4.24, 19.6], [5.96, 0.77, 19.61], [5.96, 5.77, 20.0], [5.96, 8.76, 20.69], [4.25, 1.27, 21.16], [4.25, 4.26, 21.85], [4.25, 9.26, 22.24], [5.96, 5.79, 22.25], [5.96, 2.48, 22.71], [4.25, 7.14, 23.01], [5.96, 9.88, 23.5], [5.98, 4.84, 24.24], [4.24, 2.08, 24.78], [5.94, 7.46, 25.35], [5.92, 0.74, 25.51], [4.27, 4.24, 25.48], [4.14, 9.28, 26.01], [4.18, 6.16, 26.56], [5.99, 3.77, 26.99], [5.92, 0.7, 27.76], [6.1, 5.65, 28.32], [4.26, 9.16, 28.35], [4.17, 2.49, 28.35], [5.92, 7.84, 27.83], [4.33, 5.99, 29.53], [1.61, 1.41, 49.32], [5.02, 1.41, 47.94], [1.61, 3.08, 48.2], [3.77, 3.08, 48.19], [6.27, 3.08, 48.18], [1.61, 1.41, 46.76], [5.02, 1.41, 45.95], [1.61, 1.41, 44.74], [5.02, 3.08, 44.66], [0.29, 3.08, 44.7], [2.94, 3.08, 44.69], [5.02, 1.41, 43.44], [1.62, 1.41, 42.67], [5.02, 1.41, 41.4], [1.62, 3.08, 41.4], [3.71, 3.08, 41.4], [6.33, 3.09, 41.4], [1.62, 1.41, 40.12], [5.02, 1.41, 39.36], [1.62, 1.41, 38.08], [5.02, 3.08, 38.08], [0.3, 3.08, 38.08], [2.93, 3.09, 38.08], [5.02, 1.41, 36.81], [1.62, 1.41, 36.04], [5.02, 1.42, 34.82], [1.6, 3.1, 34.84], [3.7, 3.1, 34.71], [6.33, 3.1, 34.76], [1.63, 1.4, 33.6], [5.1, 1.44, 32.81], [1.83, 1.36, 31.67], [5.13, 3.0, 31.41], [0.46, 2.86, 31.41], [2.99, 3.03, 31.19], [4.94, 1.24, 30.26], [1.61, 4.75, 49.32], [5.02, 4.76, 47.94], [1.61, 6.43, 48.2], [3.77, 6.43, 48.19], [6.27, 6.43, 48.18], [1.61, 4.75, 46.76], [5.02, 4.75, 45.95], [1.61, 4.75, 44.74], [5.02, 6.42, 44.66], [0.29, 6.42, 44.7], [2.94, 6.42, 44.69], [5.02, 4.75, 43.44], [1.62, 4.75, 42.67], [5.02, 4.75, 41.4], [1.62, 6.42, 41.4], [3.71, 6.42, 41.4], [6.33, 6.43, 41.4], [1.62, 4.75, 40.12], [5.02, 4.75, 39.36], [1.62, 4.75, 38.08], [5.02, 6.42, 38.08], [0.3, 6.42, 38.08], [2.93, 6.43, 38.08], [5.02, 4.75, 36.81], [1.62, 4.75, 36.04], [5.02, 4.76, 34.72], [1.61, 6.43, 34.72], [3.7, 6.41, 34.72], [6.33, 6.41, 34.75], [1.55, 4.71, 33.46], [5.08, 4.75, 32.54], [1.53, 4.76, 31.42], [4.91, 6.57, 31.36], [0.21, 6.5, 31.26], [2.84, 6.41, 31.69], [5.57, 3.83, 29.69], [1.61, 8.1, 49.32], [5.02, 8.1, 47.94], [1.61, 9.77, 48.2], [3.77, 9.77, 48.19], [6.27, 9.77, 48.18], [1.61, 8.09, 46.76], [5.02, 8.1, 45.95], [1.61, 8.1, 44.74], [5.02, 9.77, 44.66], [0.29, 9.77, 44.7], [2.94, 9.77, 44.69], [5.02, 8.1, 43.44], [1.62, 8.1, 42.67], [5.02, 8.1, 41.4], [1.62, 9.77, 41.4], [3.71, 9.76, 41.4], [6.33, 9.78, 41.4], [1.62, 8.1, 40.12], [5.02, 8.1, 39.36], [1.62, 8.1, 38.08], [5.02, 9.77, 38.08], [0.3, 9.76, 38.08], [2.93, 9.78, 38.08], [5.02, 8.1, 36.81], [1.62, 8.1, 36.04], [5.03, 8.09, 34.8], [1.62, 9.74, 34.82], [3.71, 9.77, 34.77], [6.34, 9.78, 34.77], [1.54, 8.13, 33.44], [5.08, 8.11, 32.79], [1.69, 8.07, 31.34], [5.15, 9.81, 31.61], [0.48, 9.85, 31.12], [3.0, 9.75, 31.55], [5.06, 8.37, 30.28]], "relaxed_positions_A": [[0.85, 9.71, 6.68], [2.55, 2.81, 7.27], [0.85, 7.52, 7.44], [0.85, 3.99, 7.82], [2.55, 0.62, 7.61], [2.55, 5.67, 7.92], [2.55, 8.54, 8.94], [0.85, 1.19, 9.3], [0.85, 4.26, 9.97], [0.85, 9.24, 10.37], [2.55, 5.8, 10.36], [2.55, 2.4, 10.76], [0.85, 7.08, 11.17], [2.55, 9.88, 11.61], [2.55, 4.87, 12.41], [0.85, 2.12, 12.89], [2.55, 7.5, 13.2], [2.55, 0.78, 13.65], [0.85, 4.24, 13.67], [0.85, 9.28, 14.06], [0.85, 6.28, 14.75], [2.55, 3.75, 15.21], [2.55, 0.75, 15.9], [2.55, 5.79, 16.29], [0.85, 9.25, 16.31], [0.85, 2.53, 16.76], [2.55, 7.91, 17.07], [0.85, 5.16, 17.55], [0.85, 0.15, 18.35], [2.55, 2.89, 18.84], [0.85, 7.55, 19.14], [0.85, 4.24, 19.6], [2.55, 0.77, 19.61], [2.55, 5.77, 20.0], [2.55, 8.76, 20.69], [0.85, 1.27, 21.16], [0.85, 4.26, 21.85], [0.85, 9.26, 22.24], [2.55, 5.79, 22.25], [2.55, 2.48, 22.71], [0.85, 7.14, 23.01], [2.55, 9.88, 23.5], [2.56, 4.8, 24.23], [0.82, 2.08, 24.8], [2.56, 7.49, 25.02], [2.52, 0.74, 25.57], [0.88, 4.23, 25.52], [0.88, 9.26, 25.91], [1.0, 6.21, 26.66], [2.55, 3.75, 27.07], [2.46, 0.68, 27.95], [2.65, 5.85, 28.13], [0.72, 9.19, 28.09], [0.67, 2.59, 28.62], [2.13, 7.98, 29.31], [1.31, 4.81, 29.47], [4.26, 9.71, 6.68], [5.96, 2.81, 7.27], [4.25, 7.52, 7.44], [4.26, 3.99, 7.82], [5.96, 0.62, 7.61], [5.95, 5.67, 7.92], [5.96, 8.54, 8.94], [4.25, 1.19, 9.3], [4.25, 4.26, 9.97], [4.26, 9.24, 10.37], [5.96, 5.8, 10.36], [5.96, 2.4, 10.76], [4.25, 7.08, 11.17], [5.96, 9.88, 11.61], [5.96, 4.87, 12.41], [4.25, 2.12, 12.89], [5.96, 7.5, 13.2], [5.96, 0.78, 13.65], [4.25, 4.24, 13.67], [4.25, 9.28, 14.06], [4.25, 6.28, 14.75], [5.96, 3.75, 15.21], [5.96, 0.75, 15.9], [5.96, 5.79, 16.29], [4.25, 9.25, 16.31], [4.25, 2.53, 16.76], [5.96, 7.91, 17.07], [4.25, 5.16, 17.55], [4.25, 0.15, 18.35], [5.96, 2.89, 18.84], [4.25, 7.55, 19.14], [4.25, 4.24, 19.6], [5.96, 0.77, 19.61], [5.96, 5.77, 20.0], [5.96, 8.76, 20.69], [4.25, 1.27, 21.16], [4.25, 4.26, 21.85], [4.25, 9.26, 22.24], [5.96, 5.79, 22.25], [5.96, 2.48, 22.71], [4.25, 7.14, 23.01], [5.96, 9.88, 23.5], [5.98, 4.85, 24.27], [4.24, 2.08, 24.83], [5.95, 7.45, 25.31], [5.92, 0.72, 25.51], [4.27, 4.24, 25.48], [4.14, 9.26, 26.02], [4.2, 6.16, 26.59], [5.99, 3.77, 27.0], [5.91, 0.67, 27.78], [6.07, 5.66, 28.29], [4.26, 9.12, 28.31], [4.18, 2.47, 28.34], [5.93, 7.83, 27.84], [4.32, 6.02, 29.53], [1.62, 1.42, 49.33], [5.03, 1.42, 47.96], [1.62, 3.09, 48.21], [3.77, 3.09, 48.2], [6.28, 3.09, 48.19], [1.62, 1.42, 46.78], [5.02, 1.42, 45.97], [1.62, 1.42, 44.75], [5.03, 3.09, 44.67], [0.29, 3.09, 44.71], [2.95, 3.09, 44.71], [5.03, 1.42, 43.45], [1.62, 1.42, 42.69], [5.03, 1.42, 41.41], [1.62, 3.09, 41.41], [3.71, 3.08, 41.41], [6.34, 3.1, 41.41], [1.62, 1.42, 40.13], [5.03, 1.42, 39.37], [1.63, 1.42, 38.1], [5.03, 3.09, 38.1], [0.31, 3.08, 38.1], [2.94, 3.1, 38.09], [5.03, 1.42, 36.82], [1.62, 1.42, 36.06], [5.03, 1.43, 34.82], [1.61, 3.11, 34.84], [3.7, 3.11, 34.75], [6.34, 3.11, 34.8], [1.66, 1.41, 33.62], [5.09, 1.45, 32.83], [1.83, 1.37, 31.67], [5.14, 3.01, 31.42], [0.47, 2.88, 31.46], [2.99, 3.05, 31.24], [4.94, 1.27, 30.29], [1.62, 4.76, 49.33], [5.03, 4.76, 47.96], [1.62, 6.43, 48.21], [3.77, 6.43, 48.2], [6.28, 6.44, 48.19], [1.62, 4.76, 46.78], [5.02, 4.76, 45.97], [1.62, 4.76, 44.75], [5.03, 6.43, 44.67], [0.29, 6.43, 44.71], [2.95, 6.43, 44.71], [5.03, 4.76, 43.45], [1.62, 4.76, 42.69], [5.03, 4.76, 41.41], [1.62, 6.43, 41.41], [3.71, 6.43, 41.41], [6.34, 6.44, 41.41], [1.62, 4.76, 40.13], [5.03, 4.76, 39.37], [1.63, 4.76, 38.1], [5.03, 6.43, 38.1], [0.31, 6.43, 38.1], [2.94, 6.44, 38.09], [5.03, 4.76, 36.82], [1.62, 4.76, 36.06], [5.03, 4.77, 34.72], [1.62, 6.44, 34.71], [3.71, 6.42, 34.76], [6.34, 6.41, 34.78], [1.56, 4.72, 33.48], [5.07, 4.77, 32.58], [1.54, 4.77, 31.43], [4.92, 6.58, 31.36], [0.22, 6.5, 31.33], [2.85, 6.42, 31.73], [5.57, 3.85, 29.7], [1.62, 8.11, 49.33], [5.03, 8.11, 47.96], [1.62, 9.78, 48.21], [3.77, 9.78, 48.2], [6.28, 9.78, 48.19], [1.62, 8.1, 46.78], [5.02, 8.11, 45.97], [1.62, 8.1, 44.75], [5.03, 9.78, 44.67], [0.29, 9.78, 44.71], [2.95, 9.78, 44.71], [5.03, 8.1, 43.45], [1.62, 8.11, 42.69], [5.03, 8.11, 41.41], [1.62, 9.78, 41.41], [3.71, 9.77, 41.41], [6.34, 9.79, 41.41], [1.62, 8.1, 40.13], [5.03, 8.11, 39.37], [1.63, 8.11, 38.1], [5.03, 9.78, 38.1], [0.31, 9.77, 38.1], [2.94, 9.79, 38.09], [5.03, 8.1, 36.82], [1.62, 8.11, 36.06], [5.04, 8.1, 34.8], [1.63, 9.75, 34.82], [3.71, 9.78, 34.81], [6.35, 9.79, 34.81], [1.55, 8.14, 33.47], [5.07, 8.13, 32.81], [1.68, 8.08, 31.35], [5.14, 9.83, 31.61], [0.47, 9.86, 31.19], [3.0, 9.76, 31.58], [5.06, 8.37, 30.29]], "largest_force_eV_per_A": 0.019}, "notes_on_the_results": {"warnings": ["The crystals have begun to react or mix, and the values include that. These atoms have lost at least half of their shortest bonds to their own crystal, and are bonded to the other: 1 O of SnO₂ (from Sn to Y)."]}, "run_times": ["structure search with the learned potential PET-MAD and D3 (220 atoms): 559 s on 16 vCPUs (AMD EPYC).", "r²SCAN+rVV10 potentials and edges of a bulk crystal in our DFT code, 2 runs (6 to 28 atoms): 6 to 9 s each on 16 vCPUs (AMD EPYC, Intel Xeon).", "HSE06 band edges of a bulk crystal in our DFT code (28 atoms): 7 s on 60 vCPUs (AMD EPYC).", "HSE06 band edges of a bulk crystal in our DFT code (6 atoms): 5 s on 16 vCPUs (AMD EPYC).", "r²SCAN+rVV10 relaxation of a slab in our DFT code, 3 runs (108 to 220 atoms): 147 to 1,700 s each on 16 vCPUs (AMD EPYC, Intel Xeon).", "r²SCAN+rVV10 single point of a slab in our DFT code, 3 runs (108 to 220 atoms): 48 to 294 s each on 16 vCPUs (AMD EPYC, Intel Xeon)."]}